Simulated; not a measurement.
{"formula": "Ba3SrMg8", "space_group": "P3m1", "property": "plasma frequency and Fermi velocity", "method": {"name": "r²SCAN", "program": "The DFT code and BoltzTraP2 26.3.1", "known_error": "In our tests on 28 metals, its plasma frequencies missed the measured ones by 13% in the median and were mostly too high, most of all in the magnets Fe and FeSn, at 1.7 and 2.6 times the measured."}, "notes": ["BoltzTraP2 interpolated the bands from 3480 irreducible k-points. The sums over the Fermi surface are at 300 K, without spin–orbit coupling. The plasma frequency is Drude's, unscreened. All electrons are taken to have one mean free path λ, which isn't calculated. Correlations that make electrons heavier are left out."], "caution": "The crystal's structure or ground state is in some doubt; see the notes after the results.", "values": {"plasma_frequency_eV": 2.82, "rms_fermi_velocity_1e5_m_per_s": 3.76, "resistivity_times_mean_free_path_1e-16_ohm_m2": 25.1, "lowest_plasma_frequency_eV": 1.68, "highest_plasma_frequency_eV": 3.24, "resistivity_times_mean_free_path_along_best_axis_1e-16_ohm_m2": 19.3, "resistivity_times_mean_free_path_along_worst_axis_1e-16_ohm_m2": 63.1}, "structure": {"cell": {"a": 6.619, "c": 10.536}, "sites": [["Ba", "1a", 0, 0, 0], ["Ba", "1a", 0, 0, 0.3883], ["Ba", "1b", "1/3", "2/3", 0.5016], ["Sr", "1b", "1/3", "2/3", 0.8853], ["Mg", "1c", "2/3", "1/3", 0.4423], ["Mg", "1c", "2/3", "1/3", 0.9438], ["Mg", "3d", 0.5044, 0.4956, 0.1909], ["Mg", "3d", 0.8279, 0.1721, 0.6955]], "relaxed_in": "r²SCAN", "starting_structure": "a guess, made by putting other elements into another crystal's structure, and relaxing or resizing it with learned potentials"}, "ground_state": {"method": "r²SCAN", "program": "dft", "energy_above_hull_meV_per_atom": 3, "magnetic_order": "none"}, "notes_on_the_results": {"notes": ["The plasma frequency is 3.24 eV in the ab plane and 1.68 along c, with a root mean square of 2.82. On their own k-mesh, these sums have 0.71 states per eV and atom at the Fermi level.", "The resistivity times λ is 19.3 × 10⁻¹⁶ Ω m² in the ab plane and 63.1 along c, with a harmonic mean of 25.1.", "The remaining notes are on the crystal's structure and ground state.", "Learned potentials relaxed some other structures of this formula and put them higher, and DFT didn't calculate them, so one may still be lower."]}, "run_times": {"this_property": ["r²SCAN single point with band energies, 12 runs (12 atoms, 144 k-points): from 11 s (bands at 31 k-points) to 1.8 min (bands at 1,740 k-points) on 16 vCPUs (AMD EPYC), summing to 8.7 min.", "BoltzTraP2, band interpolation and Boltzmann transport, 5 runs (12 atoms, 8 bands): from 2 s (31 irreducible k-points) to 12 s (1,106 irreducible k-points) on 4 vCPUs (AMD EPYC), summing to 26 s.", "BoltzTraP2, band interpolation and Boltzmann transport (12 atoms, 8 bands, 3,480 irreducible k-points): 50 s on 32 vCPUs (Intel Xeon).", "Together these used 2.8 vCPU-hours."]}}